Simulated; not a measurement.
{"material": "Cmc2₁ Bi₂GeO₅(100) on Pcca BiGaO₃(001)", "family": "junctions of semiconductors and insulators", "design": {"substrate": "BiGaO3", "film": "Bi2GeO5", "fit": 1}, "method": "One abrupt interface between two stoichiometric slabs in vacuum, at 0 K, with the film strained to the substrate. Indices are on the axes of each space group's standard setting. Each crystal was relaxed beforehand in r²SCAN+rVV10 in VASP. The learned potential PET-MAD ranked its faces and endings, and with D3 chose the arrangement, and but for magnetic metals and some other magnets set the film's thinning and inner displacements and each slab's far face, which DFT holds as they are. r²SCAN+rVV10 in our DFT code (PAW, 480 eV, dipole correction) relaxed up to 6 Å on each side of the interface, and the same atoms of each slab alone, for up to three pairs of endings. The values are those of the pair with the highest work of separation less the cost of its two cuts, which is the potential's less what the bare slabs gain in DFT. Band edges are those of the unstrained bulk crystals in HSE06, plus any spin–orbit shift, lined up by the atoms' potentials in each slab's middle, and followed to the interface along any field there. The spin–orbit shifts of BiGaO₃ and Bi₂GeO₅ are HSE06's own, on that build. They're how far the whole zone's edges move, against the mean potential, when the coupling is turned on.", "check_against_measurements": {"summary": "The valence offsets were compared with published measurements on 103 pairs, whatever face was measured, and the conduction offsets on 40, many of them derived from measured gaps. They were 0.91 and 0.93 eV off (root mean square). Half of the valence offsets were within 0.38 eV, but 19 missed by over 1 eV, and the worst by 3.9 eV. Sorted afterwards, those with a face that is said to be made neutral by a partly filled plane, or with a warning of a field, did no better than predicting no change, and those with a gap of over 6 eV were about 1.2 eV off. The work and the dipole are unchecked. About a fifth of the library was added after this comparison: most of its magnets, ordered alloys and semimetals, every crystal of over 24 atoms, and those with Pr, Nd or a noble gas.", "properties": {"valence offset": {"bar": "missed, with a mean error in a change of 0.92 eV, against a bar of 0.35 and 1.76 for predicting no change", "least_change_taken_as_resolved": "0.95 eV"}, "conduction offset": {"bar": "missed, with a mean error in a change of 0.70 eV, against a bar of 0.35 and 1.42 for predicting no change", "least_change_taken_as_resolved": "0.95 eV"}}}, "known_limit": "Our DFT code often warns that a k-mesh, which is shifted off Γ, lacks the crystal's symmetry. For 107 bulk crystals with that warning, the HSE06 gaps were within 0.1 eV of VASP's. Its effect on the slabs is untested.", "warnings": ["Nothing tests how far the two crystals would react in time, or whether this interface could be grown. Other faces, endings or oxygen contents can give very different values."], "caution": "Some of these results are doubtful; see the notes after them.", "substrate": {"formula": "BiGaO3", "space_group": "Pcca", "lattice_lengths_A": [5.413, 5.143, 9.878], "face": "(001)", "cells_in_the_ending": 1, "outer_planes_before_relaxing": "O, BiGa at 1.2 Å, O₂ at 2.0 Å, O₂ at 3.0 Å (the cut goes through a plane of O₂, and leaves it partly filled, with O)", "on_the_relaxed_bare_face": "each element's outermost atom lies at a depth of 0.0 Å for O, 1.0 Å for Bi and 1.3 Å for Ga", "hse06_gap_eV": 2.87, "r2scan_rvv10_gap_without_spin_orbit_coupling_eV": 2.34, "spin_orbit_coupling_included": true, "bare_ionisation_energy_eV": 7.14, "bare_electron_affinity_eV": 4.27}, "film": {"formula": "Bi2GeO5", "space_group": "Cmc2_1", "lattice_lengths_A": [15.671, 5.484, 5.356], "face": "(100)", "cells_in_the_ending": 1, "outer_planes_before_relaxing": "O₂, Bi₂ at 1.3 Å, O₂ at 2.4 Å (the cut goes through a plane of O₄, and leaves it partly filled, with O₂)", "on_the_relaxed_bare_face": "each element's outermost atom lies at a depth of 0.0 Å for O, 0.8 Å for Bi and 3.4 Å for Ge", "note": "The lattice lengths are the unstrained crystal's, and the bare levels the strained film's.", "hse06_gap_eV": 3.43, "r2scan_rvv10_gap_without_spin_orbit_coupling_eV": 2.92, "spin_orbit_coupling_included": true, "bare_ionisation_energy_eV": 7.93, "bare_electron_affinity_eV": 4.49}, "fit": "1 cell of Bi₂GeO₅(100) on 1 of BiGaO₃(001), with [001] along [010], in 27.8 Å² and 88 atoms; the film is strained by −1.3% and −4.0% in the plane and +2.1% along its normal", "values": {"valence_offset_eV": -1.22, "conduction_offset_eV": -0.66, "work_of_separation_J_per_m2": 1.51, "shortest_distance_across_A": 1.9, "interface_dipole_eV": -0.43, "alignment": "staggered (type II), with the lower conduction edge in Bi₂GeO₅ and the higher valence edge in BiGaO₃"}, "standard_errors": {}, "definitions": {"valence_offset_eV": "The film's valence edge less the substrate's.", "conduction_offset_eV": "The film's conduction edge less the substrate's.", "work_of_separation_J_per_m2": "The energy to part the interface into two relaxed slabs, with the film still strained.", "shortest_distance_across_A": "The shortest distance between an atom of the substrate and one of the film.", "interface_dipole_eV": "How far joining raises the film's levels against the substrate's, from where a common vacuum level puts them."}, "search": ["the learned potential PET-MAD, with D3's dispersion, relaxed 32 placings, and has a work of separation of 1.51 J/m² for this one", "BiGaO₃ ends, before relaxing and in one cell of its face, in O, BiGa at 1.2 Å, O₂ at 2.0 Å, O₂ at 3.0 Å (the cut goes through a plane of O₂, and leaves it partly filled, with O)", "Bi₂GeO₅ ends, before relaxing and in one cell of its face, in O₂, Bi₂ at 1.3 Å, O₂ at 2.4 Å (the cut goes through a plane of O₄, and leaves it partly filled, with O₂)"], "other_endings": [], "bonding": "shortest distance across 1.90 Å (O–Ga, the film's atom first); contacts within 1.17 times their covalent radii and 0.7 Å of both atoms' shortest: O–Ga 3.6 per nm² at 1.90 Å, Bi–O 3.6 per nm² at 2.16 Å", "structure": {"cell_A": [[5.143, 0.0, 0.0], [0.0, 5.413, 0.0], [0.0, 0.0, 57.6]], "symbols": "O Ga Bi O O O O Bi Ga O O Ga Bi O O O O Bi Ga O O Ga Bi O O O O Bi Ga O O Ga Bi O O O O Bi Ga O O O Bi Bi O O Ge Ge O O O O Bi Bi O O O O Bi Bi O O Ge Ge O O O O Bi Bi O O O O Bi Bi O O Ge Ge O O O O Bi Bi O O", "substrate_atoms": 40, "positions_from_the_learned_potential_A": [[3.4, 3.03, 7.1], [2.71, 2.04, 8.44], [4.87, 4.15, 8.11], [0.92, 2.18, 8.75], [3.63, 0.54, 9.03], [3.62, 3.26, 9.72], [0.88, 4.85, 10.22], [5.06, 1.34, 10.52], [2.45, 4.16, 10.87], [1.88, 2.68, 11.88], [3.31, 5.4, 11.94], [2.57, 1.35, 12.99], [0.0, 4.06, 13.26], [1.19, 0.51, 13.88], [3.96, 2.19, 13.88], [3.96, 4.9, 14.89], [1.19, 3.22, 14.89], [0.0, 1.35, 15.51], [2.57, 4.06, 15.77], [3.29, 2.71, 16.85], [1.85, 0.0, 16.85], [2.57, 1.35, 17.93], [0.0, 4.06, 18.2], [1.19, 2.19, 18.82], [3.96, 0.51, 18.82], [3.96, 3.22, 19.83], [1.19, 4.9, 19.83], [0.0, 1.35, 20.45], [2.57, 4.06, 20.71], [1.83, 2.7, 21.76], [3.28, 5.4, 21.8], [2.62, 1.4, 22.85], [0.07, 4.13, 23.14], [1.34, 0.55, 23.87], [4.11, 2.21, 23.57], [4.06, 4.91, 24.8], [1.32, 3.25, 24.74], [0.08, 1.45, 25.37], [2.56, 4.27, 25.65], [1.8, 0.24, 26.64], [3.0, 4.14, 50.5], [0.43, 2.71, 50.5], [4.9, 4.49, 49.7], [2.33, 2.36, 49.7], [1.5, 3.84, 48.14], [4.07, 3.0, 48.15], [4.7, 1.78, 47.1], [2.12, 5.06, 47.1], [1.19, 1.16, 47.44], [3.76, 0.28, 47.43], [4.59, 2.23, 45.42], [2.02, 4.62, 45.42], [2.17, 2.18, 44.42], [4.74, 4.66, 44.42], [0.82, 3.39, 43.12], [3.4, 3.45, 43.12], [3.4, 0.75, 43.08], [0.82, 0.68, 43.08], [4.74, 1.95, 41.78], [2.17, 4.89, 41.79], [1.85, 1.68, 40.66], [4.43, 5.16, 40.66], [4.71, 4.45, 39.11], [2.13, 2.39, 39.11], [1.29, 3.97, 39.11], [3.86, 2.87, 39.11], [4.42, 5.16, 37.55], [1.85, 1.68, 37.55], [2.17, 4.89, 36.42], [4.74, 1.95, 36.42], [0.82, 0.69, 35.12], [3.4, 0.74, 35.12], [3.4, 3.46, 35.08], [0.82, 3.39, 35.08], [4.74, 4.66, 33.78], [2.17, 2.18, 33.79], [1.95, 4.51, 32.63], [4.58, 2.28, 32.82], [4.77, 1.79, 31.17], [2.18, 5.18, 31.05], [1.33, 1.36, 30.91], [3.89, 0.26, 30.87], [4.14, 2.98, 30.08], [1.75, 4.34, 29.59], [2.49, 1.61, 28.18], [4.97, 4.16, 28.52], [0.6, 2.35, 27.87], [3.31, 3.16, 26.98]], "relaxed_positions_A": [[3.4, 3.03, 7.1], [2.71, 2.04, 8.44], [4.87, 4.15, 8.11], [0.92, 2.18, 8.75], [3.63, 0.54, 9.03], [3.62, 3.26, 9.72], [0.88, 4.85, 10.22], [5.06, 1.34, 10.52], [2.45, 4.16, 10.87], [1.88, 2.68, 11.88], [3.31, 5.4, 11.94], [2.57, 1.35, 12.99], [0.0, 4.06, 13.26], [1.19, 0.51, 13.88], [3.96, 2.19, 13.88], [3.96, 4.9, 14.89], [1.19, 3.22, 14.89], [0.0, 1.35, 15.51], [2.57, 4.06, 15.77], [3.29, 2.71, 16.85], [1.85, 0.0, 16.85], [2.57, 1.35, 17.93], [0.0, 4.06, 18.2], [1.19, 2.19, 18.82], [3.96, 0.51, 18.82], [3.96, 3.22, 19.83], [1.19, 4.9, 19.83], [0.0, 1.35, 20.45], [2.57, 4.06, 20.71], [1.83, 2.7, 21.77], [3.27, 5.4, 21.81], [2.62, 1.4, 22.85], [0.06, 4.13, 23.14], [1.35, 0.54, 23.89], [4.1, 2.22, 23.57], [4.06, 4.92, 24.8], [1.32, 3.25, 24.73], [0.07, 1.46, 25.36], [2.55, 4.28, 25.63], [1.8, 0.22, 26.66], [3.0, 4.17, 50.48], [0.43, 2.74, 50.48], [4.9, 4.51, 49.67], [2.33, 2.39, 49.68], [1.5, 3.87, 48.12], [4.07, 3.03, 48.12], [4.7, 1.81, 47.07], [2.12, 5.09, 47.07], [1.19, 1.18, 47.41], [3.76, 0.3, 47.41], [4.59, 2.25, 45.39], [2.02, 4.65, 45.39], [2.17, 2.2, 44.4], [4.74, 4.69, 44.4], [0.82, 3.42, 43.1], [3.4, 3.47, 43.1], [3.39, 0.77, 43.06], [0.82, 0.7, 43.05], [4.74, 1.98, 41.76], [2.17, 4.91, 41.76], [1.85, 1.7, 40.63], [4.43, 5.19, 40.64], [4.71, 4.47, 39.08], [2.13, 2.42, 39.08], [1.29, 4.0, 39.08], [3.86, 2.9, 39.08], [4.42, 5.19, 37.53], [1.85, 1.7, 37.53], [2.17, 4.91, 36.4], [4.74, 1.98, 36.39], [0.82, 0.71, 35.1], [3.4, 0.76, 35.1], [3.39, 3.48, 35.05], [0.82, 3.41, 35.05], [4.74, 4.68, 33.76], [2.17, 2.21, 33.76], [1.97, 4.53, 32.62], [4.59, 2.3, 32.82], [4.77, 1.83, 31.16], [2.18, 5.19, 31.03], [1.33, 1.37, 30.92], [3.89, 0.3, 30.85], [4.15, 3.02, 30.08], [1.76, 4.36, 29.58], [2.51, 1.61, 28.16], [4.99, 4.16, 28.49], [0.6, 2.33, 27.89], [3.31, 3.15, 26.95]], "largest_force_eV_per_A": 0.019}, "notes_on_the_results": {"warnings": ["BiGaO₃'s bare levels, and so the dipole, are those of its partly filled plane, and may be far from a real surface's. So may the line-up, where the crystals hardly bond.", "Bi₂GeO₅'s bare levels, and so the dipole, are those of its partly filled plane, and may be far from a real surface's. So may the line-up, where the crystals hardly bond.", "The joined cell has rearranged, moving an atom of O in Bi₂GeO₅ by 1.4 Å, and another search could end elsewhere.", "In the joined cell, through much of the slab of Bi₂GeO₅, some distances between neighbours have changed by about 0.4 Å beyond any strain, so it may no longer have the structure that is named.", "The comparison with measurements had no search of the whole zone, and took every spin–orbit shift from r²SCAN, so it doesn't test how the edges of BiGaO₃ and Bi₂GeO₅ are found here."]}, "run_times": ["structure search with the learned potential PET-MAD and D3 (88 atoms): 299 s on 16 vCPUs (AMD EPYC).", "r²SCAN+rVV10 potentials and edges of a bulk crystal in our DFT code, 2 runs (16 to 20 atoms): 7 to 19 s each on 16 vCPUs (AMD EPYC).", "HSE06 band edges of a bulk crystal in our DFT code (20 atoms): 26 s on 60 vCPUs (AMD EPYC).", "HSE06 band edges of a bulk crystal in our DFT code (16 atoms): 34 s on 16 vCPUs (Intel Xeon).", "r²SCAN+rVV10 relaxation of a slab in our DFT code, 3 runs (40 to 88 atoms): 32 to 462 s each on 16 vCPUs (AMD EPYC, Intel Xeon).", "r²SCAN+rVV10 single point of a slab in our DFT code, 3 runs (40 to 88 atoms): 13 to 77 s each on 16 vCPUs (AMD EPYC, Intel Xeon).", "HSE06 band edges of BiGaO₃, at listed points and over the zone, in our DFT code (20 atoms): 25 s on 16 vCPUs (Intel Xeon).", "HSE06 band edges of BiGaO₃ over the zone, without and with spin–orbit coupling, each started from r²SCAN, in our DFT code (20 atoms): 312 s on 16 vCPUs (Intel Xeon).", "HSE06 band edges of Bi₂GeO₅, at listed points and over the zone, in our DFT code (16 atoms): 24 s on 16 vCPUs (Intel Xeon).", "HSE06 band edges of Bi₂GeO₅ over the zone, without and with spin–orbit coupling, each started from r²SCAN, in our DFT code (16 atoms): 368 s on 16 vCPUs (Intel Xeon)."]}